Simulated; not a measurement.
{"material": "Pnma TiSi(110) on Pca2₁ ZrO₂(110)", "family": "metals on semiconductors and insulators", "design": {"substrate": "ZrO2 Pca2_1", "film": "TiSi", "fit": 1}, "method": "One abrupt interface between two stoichiometric slabs in vacuum, at 0 K, with the film strained to the substrate. Indices are on the axes of each space group's standard setting. Each crystal was relaxed beforehand in r²SCAN+rVV10 in VASP. The learned potential PET-MAD ranked its faces and endings, and with D3 chose the arrangement, and but for magnetic metals and some other magnets set the film's thinning and inner displacements and each slab's far face, which DFT holds as they are. r²SCAN+rVV10 in our DFT code (PAW, 480 eV, dipole correction) relaxed up to 6 Å on each side of the interface, and the same atoms of each slab alone, for up to three pairs of endings. The values are those of the pair with the highest work of separation less the cost of its two cuts, which is the potential's less what the bare slabs gain in DFT. Band edges are those of the unstrained bulk crystals in HSE06, plus any spin–orbit shift from r²SCAN in VASP, lined up by the atoms' potentials in each slab's middle, and followed to the interface along any field there.", "check_against_measurements": {"summary": "The barriers were compared with published measurements on 249 pairs, whatever face was measured and with a pair's two barriers related by its measured gap, and were 0.45 eV off for electrons and 0.53 for holes (root mean square), with the largest misses on wide gaps. Their differences between two substrates under one metal beat predicting none, though for electrons only narrowly without the gaps of over 5 eV, but those between two metals on one substrate didn't: they were 0.44 eV off against 0.38, though 70% of those measured at 0.2 eV or more had the right sign. The works were compared with those of 62 pairs, mostly from liquid drops on ceramics or glass and then raised by 28% (the median by which the solid metals' calculated surface energies exceed their liquids' measured surface tensions), and were 0.76 J/m² too high on average, most of all on nitrides, SiC and diamond, and their differences were worse than predicting none (1.04 against 0.54 J/m²). The dipole is unchecked. Where two metals' barriers were calculated to differ by 0.65 eV or more, the measured difference was typically a third of that, so a ranking of metals is the calculation's, and may not hold in real contacts. The 25 electron barriers that were calculated at 0.6 eV or less, with 1.5 eV or more for holes, were 0.5 eV too low on average. About a fifth of the library was added after this comparison: most of its magnets, ordered alloys and semimetals, every crystal of over 24 atoms, and those with Pr, Nd or a noble gas. Eleven electron barriers with those metals, seven of them Cr's, were then 0.77 eV off, or 0.43 without Cr on BN, which was 2.2 eV too low. Three more were stopped unfinished.", "properties": {"electron barrier": {"bar": "missed, with an error in a change of substrate of 0.63 eV, against a bar of 0.40 and 1.31 for predicting no change", "least_change_taken_as_resolved": "0.65 eV"}, "hole barrier": {"bar": "missed, with an error in a change of substrate of 0.80 eV, against a bar of 0.40 and 1.71 for predicting no change", "least_change_taken_as_resolved": "0.8 eV"}}, "failed": {"a barrier's change between two metals on one substrate": "an error of 0.44 eV, against a bar of 0.40 and 0.38 for predicting no change", "work of separation": "an error in a change of 1.04 J/m², against a bar of 0.45 and 0.54 for predicting no change"}}, "known_limit": "Against measurements of liquid metals on crystals with a gap, this method's works of separation did worse than predicting no change. They are those of ideal, clean faces, and can be many times the measured ones, above all on diamond, SiC and nitrides.", "warnings": ["Nothing tests how far the two crystals would react in time, or whether this interface could be grown. Other faces, endings or oxygen contents can give very different values."], "caution": "Some of these results are doubtful; see the notes after them.", "substrate": {"formula": "ZrO2", "space_group": "Pca2_1", "lattice_lengths_A": [5.272, 5.064, 5.085], "face": "(110)", "cells_in_the_ending": 1, "outer_planes_before_relaxing": "ZrO₃, Zr at 0.4 Å, O at 0.9 Å, O at 1.3 Å", "on_the_relaxed_bare_face": "each element's outermost atom lies at a depth of 0.0 Å for O and 0.4 Å for Zr", "hse06_gap_eV": 5.5, "r2scan_rvv10_gap_without_spin_orbit_coupling_eV": 4.39, "spin_orbit_coupling_included": true, "bare_ionisation_energy_eV": 6.95, "bare_electron_affinity_eV": 1.45}, "film": {"formula": "TiSi", "space_group": "Pnma", "lattice_lengths_A": [6.5, 3.627, 4.988], "face": "(110)", "cells_in_the_ending": 1, "outer_planes_before_relaxing": "Si, Ti at 0.4 Å, Ti at 0.9 Å, Si₂ at 1.4 Å (the cut goes through a plane of Si₂, and leaves it partly filled, with Si)", "on_the_relaxed_bare_face": "each element's outermost atom lies at a depth of 0.0 Å for Si and 0.6 Å for Ti", "note": "The lattice lengths are the unstrained crystal's, and the bare levels the strained film's.", "bare_work_function_eV": 4.37}, "fit": "1 cell of TiSi(110) on 1 of ZrO₂(110), with [001] along [001], in 37.2 Å² and 92 atoms; the film is strained by +1.9% and −1.8% in the plane and +0.1% along its normal", "values": {"electron_barrier_eV": 1.66, "hole_barrier_eV": 3.84, "work_of_separation_J_per_m2": 1.96, "shortest_distance_across_A": 1.88, "interface_dipole_eV": 1.26}, "standard_errors": {}, "definitions": {"electron_barrier_eV": "The substrate's conduction edge less the Fermi level.", "hole_barrier_eV": "The Fermi level less the substrate's valence edge.", "work_of_separation_J_per_m2": "The energy to part the interface into two relaxed slabs, with the film still strained.", "shortest_distance_across_A": "The shortest distance between an atom of the substrate and one of the film.", "interface_dipole_eV": "How far joining raises the film's levels against the substrate's, from where a common vacuum level puts them."}, "search": ["the learned potential PET-MAD, with D3's dispersion, relaxed 128 placings of 4 pairs of endings, and has a work of separation of 2.22 J/m² for this one", "ZrO₂ ends, before relaxing and in one cell of its face, in ZrO₃, Zr at 0.4 Å, O at 0.9 Å, O at 1.3 Å", "TiSi ends, before relaxing and in one cell of its face, in Si, Ti at 0.4 Å, Ti at 0.9 Å, Si₂ at 1.4 Å (the cut goes through a plane of Si₂, and leaves it partly filled, with Si)"], "other_endings": ["in the same DFT with TiSi ending in Ti, Si₂ at 0.6 Å, Ti at 1.1 Å, Ti at 1.6 Å, which ranks 0.09 J/m² behind: electron barrier 1.68 eV, hole barrier 3.82 eV, dipole +0.99 eV and work of separation 1.80 J/m², with a bare work function of 4.11 eV for TiSi and Ti–O nearest across (its joined cell's furthest atom, of O, moved 0.34 Å)", "in the same DFT with ZrO₂ ending in O, Zr₂O at 0.6 Å, O₂ at 0.9 Å, ZrO₃ at 2.4 Å and TiSi ending in Ti, Si₂ at 0.6 Å, Ti at 1.1 Å, Ti at 1.6 Å, which ranks 0.19 J/m² behind: electron barrier 1.08 eV, hole barrier 4.42 eV, dipole +1.48 eV and work of separation 1.85 J/m², with a bare ionisation energy of 7.05 eV for ZrO₂, a bare work function of 4.11 eV for TiSi and Ti–O nearest across (its joined cell's furthest atom, of O, moved 0.92 Å; less sure, for the start of a reaction or of mixing)"], "bonding": "shortest distance across 1.88 Å (Ti–O, the film's atom first); contacts within 1.17 times their covalent radii and 0.7 Å of both atoms' shortest: Ti–O 5.4 per nm² at 1.88–1.94 Å, Si–Zr 8.1 per nm² at 2.81–3.29 Å", "structure": {"cell_A": [[5.085, 0.0, 0.0], [0.0, 7.31, 0.0], [0.0, 0.0, 44.8]], "symbols": "O O O Zr Zr O O Zr Zr O O O O O O Zr Zr O O Zr Zr O O O O O O Zr Zr O O Zr Zr O O O O O O Zr Zr O O Zr Zr O O O O O O Zr Zr O O Zr Zr O O O Si Ti Ti Si Si Ti Ti Si Si Ti Ti Si Si Ti Ti Si Si Ti Ti Si Si Ti Ti Si Si Ti Ti Si Si Ti Ti Si", "substrate_atoms": 60, "positions_from_the_learned_potential_A": [[1.22, 3.36, 7.12], [3.44, 0.46, 7.16], [3.85, 3.26, 7.33], [0.04, 4.95, 7.57], [5.02, 1.58, 7.61], [0.86, 6.87, 7.67], [3.31, 5.37, 8.49], [2.55, 3.38, 8.91], [2.57, 7.21, 8.92], [1.28, 1.69, 9.23], [0.77, 4.56, 9.35], [3.85, 1.62, 9.35], [1.26, 6.86, 10.73], [3.26, 3.97, 10.78], [3.81, 6.76, 10.89], [0.03, 1.26, 11.04], [5.07, 5.09, 11.19], [0.71, 3.1, 11.64], [3.25, 1.59, 12.09], [2.55, 6.93, 12.6], [2.55, 3.4, 12.73], [1.27, 5.25, 12.86], [0.71, 0.7, 12.95], [3.81, 5.11, 12.98], [1.27, 3.08, 14.4], [3.25, 0.18, 14.43], [3.81, 2.94, 14.53], [0.01, 4.8, 14.66], [0.01, 1.26, 14.78], [0.71, 6.6, 15.29], [3.25, 5.1, 15.74], [2.55, 3.13, 16.26], [2.55, 6.9, 16.38], [1.27, 1.45, 16.51], [0.71, 4.2, 16.6], [3.81, 1.31, 16.64], [1.27, 6.58, 18.05], [3.25, 3.69, 18.09], [3.81, 6.45, 18.18], [0.01, 0.99, 18.31], [0.01, 4.77, 18.43], [0.71, 2.8, 18.94], [3.27, 1.29, 19.43], [2.56, 6.62, 19.88], [2.53, 3.1, 20.01], [1.25, 4.98, 20.17], [0.75, 0.41, 20.29], [3.8, 4.81, 20.26], [1.24, 2.85, 21.69], [3.3, 7.18, 21.76], [3.78, 2.61, 21.84], [5.02, 4.5, 21.94], [5.08, 0.99, 22.06], [0.62, 6.25, 22.73], [3.08, 4.8, 22.86], [2.49, 2.85, 23.55], [2.47, 6.66, 23.58], [1.38, 1.12, 23.52], [0.46, 3.72, 23.91], [3.81, 1.07, 24.18], [0.45, 6.63, 37.68], [2.98, 6.1, 37.08], [1.72, 1.44, 36.57], [4.23, 0.89, 36.51], [1.69, 3.94, 36.21], [4.27, 3.24, 35.57], [0.42, 6.0, 35.14], [3.05, 5.27, 34.74], [0.47, 1.12, 34.44], [2.96, 0.41, 34.08], [1.67, 3.21, 33.61], [4.12, 2.49, 33.16], [1.59, 5.63, 32.89], [4.23, 4.92, 32.48], [0.43, 0.4, 32.01], [3.05, 7.0, 31.61], [0.51, 2.83, 31.32], [2.97, 2.12, 30.91], [1.69, 4.92, 30.46], [4.14, 4.21, 30.08], [1.59, 0.03, 29.73], [4.21, 6.63, 29.36], [0.41, 2.12, 28.84], [3.03, 1.38, 28.41], [0.48, 4.58, 28.24], [2.97, 3.83, 27.91], [1.72, 6.6, 27.26], [4.29, 6.03, 26.82], [1.62, 1.79, 26.5], [4.18, 1.13, 26.06], [0.35, 3.89, 25.75], [2.79, 4.75, 25.63]], "relaxed_positions_A": [[1.22, 3.36, 7.12], [3.44, 0.46, 7.16], [3.85, 3.26, 7.33], [0.04, 4.95, 7.57], [5.02, 1.58, 7.61], [0.86, 6.87, 7.67], [3.31, 5.37, 8.49], [2.55, 3.38, 8.91], [2.57, 7.21, 8.92], [1.28, 1.69, 9.23], [0.77, 4.56, 9.35], [3.85, 1.62, 9.35], [1.26, 6.86, 10.73], [3.26, 3.97, 10.78], [3.81, 6.76, 10.89], [0.03, 1.26, 11.04], [5.07, 5.09, 11.19], [0.71, 3.1, 11.64], [3.25, 1.59, 12.09], [2.55, 6.93, 12.6], [2.55, 3.4, 12.73], [1.27, 5.25, 12.86], [0.71, 0.7, 12.95], [3.81, 5.11, 12.98], [1.27, 3.08, 14.4], [3.25, 0.18, 14.43], [3.81, 2.94, 14.53], [0.01, 4.8, 14.66], [0.01, 1.26, 14.78], [0.71, 6.6, 15.29], [3.25, 5.1, 15.74], [2.55, 3.13, 16.26], [2.55, 6.9, 16.38], [1.27, 1.45, 16.51], [0.71, 4.2, 16.6], [3.81, 1.31, 16.64], [1.27, 6.58, 18.05], [3.25, 3.69, 18.09], [3.81, 6.45, 18.18], [0.01, 0.99, 18.31], [0.01, 4.77, 18.43], [0.71, 2.8, 18.94], [3.26, 1.29, 19.41], [2.55, 6.63, 19.9], [2.53, 3.11, 20.04], [1.26, 4.98, 20.15], [0.73, 0.4, 20.29], [3.81, 4.81, 20.26], [1.23, 2.85, 21.67], [3.29, 7.16, 21.77], [3.77, 2.61, 21.83], [5.02, 4.5, 21.97], [5.07, 0.98, 22.08], [0.64, 6.25, 22.73], [3.1, 4.8, 22.87], [2.47, 2.85, 23.54], [2.47, 6.65, 23.62], [1.38, 1.11, 23.51], [0.5, 3.71, 23.9], [3.81, 1.07, 24.16], [0.46, 6.62, 37.75], [2.99, 6.09, 37.16], [1.73, 1.43, 36.65], [4.24, 0.88, 36.59], [1.7, 3.94, 36.29], [4.28, 3.23, 35.65], [0.43, 5.99, 35.22], [3.06, 5.26, 34.82], [0.47, 1.11, 34.52], [2.97, 0.4, 34.15], [1.68, 3.2, 33.69], [4.13, 2.49, 33.24], [1.6, 5.63, 32.96], [4.24, 4.91, 32.55], [0.44, 0.4, 32.09], [3.06, 6.99, 31.68], [0.52, 2.83, 31.4], [2.98, 2.11, 30.99], [1.7, 4.92, 30.52], [4.17, 4.23, 30.16], [1.6, 0.05, 29.78], [4.21, 6.66, 29.38], [0.41, 2.16, 28.91], [3.02, 1.42, 28.45], [0.46, 4.61, 28.28], [2.95, 3.88, 28.03], [1.72, 6.6, 27.3], [4.3, 6.05, 26.82], [1.61, 1.78, 26.53], [4.16, 1.17, 26.06], [0.4, 3.92, 25.76], [2.88, 4.62, 25.69]], "largest_force_eV_per_A": 0.026}, "notes_on_the_results": {"warnings": ["The joined cell has rearranged, moving an atom of Si in TiSi by 1.5 Å, and another search could end elsewhere."]}, "run_times": ["structure search with the learned potential PET-MAD and D3 (92 atoms): 332 s on 16 vCPUs (AMD EPYC).", "r²SCAN+rVV10 potentials and edges of a bulk crystal in our DFT code (12 atoms): 8 s on 16 vCPUs (Intel Xeon).", "HSE06 band edges of a bulk crystal in our DFT code (12 atoms): 8 s on 16 vCPUs (AMD EPYC).", "r²SCAN+rVV10 relaxation of a slab in our DFT code, 7 runs (32 to 92 atoms): 31 to 234 s each on 16 vCPUs (AMD EPYC, Intel Xeon).", "r²SCAN+rVV10 single point of a slab in our DFT code, 7 runs (32 to 92 atoms): 17 to 134 s each on 16 vCPUs (AMD EPYC, Intel Xeon)."]}